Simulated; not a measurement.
{"material": "P-43m Cu₃TaS₄(100) on I-4 Cu₂ZnSnS₄(001)", "family": "junctions of semiconductors and insulators", "design": {"substrate": "Cu2ZnSnS4", "film": "Cu3TaS4", "fit": 1}, "method": "One abrupt interface between two stoichiometric slabs in vacuum, at 0 K, with the film strained to the substrate. Indices are on the axes of each space group's standard setting. Each crystal was relaxed beforehand in r²SCAN+rVV10 in VASP. The learned potential PET-MAD ranked its faces and endings, and with D3 chose the arrangement, and but for magnetic metals and some other magnets set the film's thinning and inner displacements and each slab's far face, which DFT holds as they are. r²SCAN+rVV10 in our DFT code (PAW, 480 eV, dipole correction) relaxed up to 6 Å on each side of the interface, and the same atoms of each slab alone, for up to three pairs of endings. The values are those of the pair with the highest work of separation less the cost of its two cuts, which is the potential's less what the bare slabs gain in DFT. That pair's bare film is then compared, by its shape, with a table, made once beforehand, of the substrates that this library's calculations relaxed for the same cut of its face. Here the most like of them lies clearly above the lowest in a cell that tiles this one, of those with no more paired anions. So the film is also started from that lowest slab, strained to fit, and relaxed and run in the same way as the search's. It ends 0.27 J/m² lower, so the work of separation, the film's bare levels and the dipole are that film's. The field that carries the film's band edges to the interface in the joined cell is still fitted with the search's own film. Band edges are those of the unstrained bulk crystals in HSE06, plus any spin–orbit shift, lined up by the atoms' potentials in each slab's middle, and followed to the interface along any field there. The spin–orbit shifts of Cu₂ZnSnS₄ and Cu₃TaS₄ are from r²SCAN in VASP.", "check_against_measurements": {"summary": "The valence offsets were compared with published measurements on 103 pairs, whatever face was measured, and the conduction offsets on 40, many of them derived from measured gaps. They were 0.91 and 0.93 eV off (root mean square). Half of the valence offsets were within 0.38 eV, but 19 missed by over 1 eV, and the worst by 3.9 eV. Sorted afterwards, those with a face that is said to be made neutral by a partly filled plane, or with a warning of a field, did no better than predicting no change, and those with a gap of over 6 eV were about 1.2 eV off. The work and the dipole are unchecked. About a fifth of the library was added after this comparison: most of its magnets, ordered alloys and semimetals, every crystal of over 24 atoms, and those with Pr, Nd or a noble gas.", "properties": {"valence offset": {"bar": "missed, with a mean error in a change of 0.92 eV, against a bar of 0.35 and 1.76 for predicting no change", "least_change_taken_as_resolved": "0.95 eV"}, "conduction offset": {"bar": "missed, with a mean error in a change of 0.70 eV, against a bar of 0.35 and 1.42 for predicting no change", "least_change_taken_as_resolved": "0.95 eV"}}}, "known_limit": "Our DFT code often warns that a k-mesh, which is shifted off Γ, lacks the crystal's symmetry. For 107 bulk crystals with that warning, the HSE06 gaps were within 0.1 eV of VASP's. Its effect on the slabs is untested.", "warnings": ["Nothing tests how far the two crystals would react in time, or whether this interface could be grown. Other faces, endings or oxygen contents can give very different values."], "caution": "Some of these results are doubtful; see the notes after them.", "substrate": {"formula": "Cu2ZnSnS4", "space_group": "I-4", "lattice_lengths_A": [5.396, 5.396, 10.769], "face": "(001)", "cells_in_the_ending": 2, "outer_planes_before_relaxing": "CuZn, S₄ at 1.3 Å, Cu₂Sn₂ at 2.7 Å", "on_the_relaxed_bare_face": "each element's outermost atom lies at a depth of 0.0 Å for Cu, 0.0 Å for S, 0.1 Å for Zn and 1.5 Å for Sn", "hse06_gap_eV": 1.33, "r2scan_rvv10_gap_without_spin_orbit_coupling_eV": 0.49, "spin_orbit_coupling_included": true, "bare_ionisation_energy_eV": 5.64, "bare_electron_affinity_eV": 4.31}, "film": {"formula": "Cu3TaS4", "space_group": "P-43m", "lattice_lengths_A": [5.448, 5.448, 5.448], "face": "(100)", "cells_in_the_ending": 2, "outer_planes_before_relaxing": "Cu, S₄ at 1.4 Å, Cu₄Ta₂ at 2.7 Å", "on_the_relaxed_bare_face": "each element's outermost atom lies at a depth of 0.0 Å for S, 1.3 Å for Ta and 1.3 Å for Cu", "note": "The lattice lengths are the unstrained crystal's, and the bare levels the strained film's.", "hse06_gap_eV": 2.85, "r2scan_rvv10_gap_without_spin_orbit_coupling_eV": 2.06, "spin_orbit_coupling_included": true, "bare_ionisation_energy_eV": 6.72, "bare_electron_affinity_eV": 3.88}, "fit": "2 cells of Cu₃TaS₄(100) on 2 of Cu₂ZnSnS₄(001), with [011] along [110], in 58.2 Å² and 144 atoms; the film is strained by −1.0% and −1.0% in the plane and +0.5% along its normal", "values": {"valence_offset_eV": -1.18, "conduction_offset_eV": 0.34, "work_of_separation_J_per_m2": 0.84, "shortest_distance_across_A": 2.26, "interface_dipole_eV": -0.1, "alignment": "straddling (type I), with the lower conduction edge in Cu₂ZnSnS₄ and the higher valence edge in Cu₂ZnSnS₄"}, "standard_errors": {}, "definitions": {"valence_offset_eV": "The film's valence edge less the substrate's.", "conduction_offset_eV": "The film's conduction edge less the substrate's.", "work_of_separation_J_per_m2": "The energy to part the interface into two relaxed slabs, with the film still strained.", "shortest_distance_across_A": "The shortest distance between an atom of the substrate and one of the film.", "interface_dipole_eV": "How far joining raises the film's levels against the substrate's, from where a common vacuum level puts them."}, "search": ["the learned potential PET-MAD, with D3's dispersion, relaxed 64 placings of 2 pairs of endings, and has a work of separation of 1.23 J/m² for this one, against its own bare slabs", "Cu₂ZnSnS₄(001) is made neutral by a partly filled outer plane, and ends, before relaxing and in 2 cells of its face, in CuZn, S₄ at 1.3 Å, Cu₂Sn₂ at 2.7 Å", "Cu₃TaS₄(100) is made neutral by a partly filled outer plane, and ends, before relaxing and in 2 cells of its face, in Cu, S₄ at 1.4 Å, Cu₄Ta₂ at 2.7 Å"], "other_endings": ["with Cu₂ZnSnS₄ ending in CuSn, S₄ at 1.4 Å, Cu₂Zn₂ at 2.7 Å, the search's own cells rank 0.33 J/m² behind in the same DFT, and that pair was taken no further"], "bonding": "shortest distance across 2.26 Å (Cu–S, the film's atom first); contacts within 1.17 times their covalent radii and 0.7 Å of both atoms' shortest: Cu–S 3.4 per nm² at 2.26 Å, S–Cu 3.4 per nm² at 2.40–2.41 Å, S–Zn 3.4 per nm² at 2.60 Å, Ta–Zn 1.7 per nm² at 3.06 Å", "structure": {"cell_A": [[5.396, 5.396, 0.0], [-5.396, 5.396, 0.0], [0.0, 0.0, 61.44]], "symbols": "Cu Zn S S S S Cu Sn Cu Sn S S S S Cu Zn Cu Zn S S S S Cu Sn Cu Sn S S S S Cu Zn Cu Zn S S S S Cu Sn Cu Sn S S S S Cu Zn Cu Zn S S S S Cu Sn Cu Sn S S S S Cu Zn Cu Zn S S S S Cu Sn Cu Sn S S S S Cu Zn Cu S S S S Cu Cu Ta Cu Cu Ta S S S S Cu Cu S S S S Cu Cu Ta Cu Cu Ta S S S S Cu Cu S S S S Cu Cu Ta Cu Cu Ta S S S S Cu Cu S S S S Cu Cu Ta Cu Cu Ta S S S S Cu", "substrate_atoms": 80, "positions_from_the_learned_potential_A": [[2.67, 2.72, 6.79], [0.03, 10.75, 6.96], [1.31, 1.46, 7.74], [-1.31, 9.31, 7.74], [1.28, 6.79, 7.34], [-1.29, 3.99, 7.35], [-0.23, 2.87, 8.96], [-2.44, 5.2, 8.93], [0.24, 7.92, 8.96], [2.46, 5.6, 8.92], [1.25, 4.0, 10.33], [-1.24, 6.79, 10.33], [1.3, 9.43, 10.33], [-1.3, 1.37, 10.33], [5.39, 5.4, 11.62], [2.7, 2.7, 11.61], [0.0, 5.39, 11.65], [2.69, 8.1, 11.64], [4.0, 4.13, 12.93], [-4.0, 6.67, 12.93], [-1.39, 4.13, 12.93], [1.39, 6.67, 12.93], [2.7, 5.4, 14.32], [0.0, 8.09, 14.32], [-2.7, 5.4, 14.32], [0.0, 2.7, 14.32], [3.97, 6.7, 15.71], [-3.97, 4.09, 15.71], [-1.43, 6.7, 15.71], [1.43, 4.09, 15.71], [2.7, 2.7, 17.01], [-5.4, 5.4, 17.01], [-2.7, 2.7, 17.01], [0.0, 5.4, 17.01], [1.31, 1.43, 18.31], [-1.31, 9.36, 18.31], [1.31, 6.82, 18.31], [-1.31, 3.97, 18.31], [0.0, 2.7, 19.7], [-2.7, 5.4, 19.7], [0.0, 8.09, 19.7], [2.7, 5.4, 19.7], [1.27, 4.0, 21.1], [-1.27, 6.79, 21.1], [1.27, 9.4, 21.1], [-1.27, 1.39, 21.1], [0.0, 0.0, 22.4], [2.7, 2.7, 22.4], [0.0, 5.4, 22.4], [-2.7, 2.7, 22.4], [4.0, 4.13, 23.7], [-4.0, 6.67, 23.7], [-1.39, 4.13, 23.7], [1.39, 6.67, 23.7], [2.7, 5.4, 25.09], [0.0, 8.09, 25.09], [-2.7, 5.4, 25.09], [0.0, 2.7, 25.09], [3.97, 6.7, 26.48], [-3.97, 4.09, 26.48], [-1.43, 6.7, 26.48], [1.43, 4.09, 26.48], [2.7, 2.7, 27.77], [-5.39, 5.4, 27.8], [-2.7, 2.7, 27.79], [0.0, 5.4, 27.8], [1.31, 1.44, 29.06], [-1.31, 9.36, 29.06], [1.32, 6.81, 29.07], [-1.32, 3.98, 29.07], [-0.04, 2.69, 30.47], [-2.71, 5.42, 30.49], [0.04, 8.1, 30.47], [2.71, 5.38, 30.49], [1.28, 3.95, 31.83], [-1.29, 6.84, 31.84], [1.21, 9.5, 31.85], [-1.22, 1.3, 31.85], [0.01, 5.4, 32.95], [-2.7, 2.71, 32.79], [2.67, 8.08, 54.65], [1.34, 9.44, 53.5], [4.02, 6.76, 53.5], [1.31, 4.08, 53.51], [-1.34, 6.72, 53.51], [-0.01, 8.02, 52.16], [-2.63, 5.4, 52.15], [2.68, 8.1, 52.12], [-0.02, 2.78, 52.17], [2.61, 5.4, 52.16], [2.68, 2.7, 52.31], [-1.38, 4.02, 50.79], [1.36, 6.77, 50.79], [3.99, 4.01, 50.91], [1.37, 1.4, 50.91], [2.68, 8.09, 49.42], [2.68, 2.7, 49.5], [-4.02, 4.04, 48.07], [4.0, 6.76, 48.07], [1.37, 4.04, 48.07], [-1.39, 6.76, 48.07], [-0.01, 8.1, 46.74], [-2.71, 5.4, 46.71], [-2.71, 2.71, 46.72], [-0.01, 2.7, 46.74], [2.69, 5.4, 46.71], [2.69, 2.71, 46.72], [-1.37, 4.02, 45.38], [1.36, 6.79, 45.38], [-1.37, 9.41, 45.38], [1.36, 1.39, 45.38], [2.69, 8.1, 43.99], [2.69, 2.7, 43.99], [-4.02, 4.04, 42.6], [4.0, 6.76, 42.59], [1.37, 4.04, 42.6], [-1.39, 6.76, 42.59], [-0.01, 8.1, 41.27], [-2.71, 5.4, 41.23], [-2.71, 2.71, 41.25], [-0.01, 2.7, 41.27], [2.69, 5.4, 41.23], [2.69, 2.71, 41.25], [-1.37, 4.02, 39.9], [1.36, 6.79, 39.9], [-1.37, 9.41, 39.9], [1.36, 1.39, 39.9], [-2.7, 2.7, 38.51], [2.69, 2.7, 38.52], [-4.02, 4.02, 37.12], [4.0, 6.78, 37.12], [1.36, 4.03, 37.12], [-1.38, 6.77, 37.13], [-0.01, 8.11, 35.81], [-2.71, 5.4, 35.81], [2.69, 8.1, 35.78], [-0.0, 2.69, 35.81], [2.69, 5.4, 35.8], [2.69, 2.7, 35.78], [-1.35, 4.05, 34.44], [1.34, 6.76, 34.44], [4.03, 4.04, 34.47], [1.36, 1.37, 34.47], [2.7, 2.7, 33.07]], "relaxed_positions_A": [[2.67, 2.72, 6.79], [0.03, 10.75, 6.96], [1.31, 1.46, 7.74], [-1.31, 9.31, 7.74], [1.28, 6.79, 7.34], [-1.29, 3.99, 7.35], [-0.23, 2.87, 8.96], [-2.44, 5.2, 8.93], [0.24, 7.92, 8.96], [2.46, 5.6, 8.92], [1.25, 4.0, 10.33], [-1.24, 6.79, 10.33], [1.3, 9.43, 10.33], [-1.3, 1.37, 10.33], [5.39, 5.4, 11.62], [2.7, 2.7, 11.61], [0.0, 5.39, 11.65], [2.69, 8.1, 11.64], [4.0, 4.13, 12.93], [-4.0, 6.67, 12.93], [-1.39, 4.13, 12.93], [1.39, 6.67, 12.93], [2.7, 5.4, 14.32], [0.0, 8.09, 14.32], [-2.7, 5.4, 14.32], [0.0, 2.7, 14.32], [3.97, 6.7, 15.71], [-3.97, 4.09, 15.71], [-1.43, 6.7, 15.71], [1.43, 4.09, 15.71], [2.7, 2.7, 17.01], [-5.4, 5.4, 17.01], [-2.7, 2.7, 17.01], [0.0, 5.4, 17.01], [1.31, 1.43, 18.31], [-1.31, 9.36, 18.31], [1.31, 6.82, 18.31], [-1.31, 3.97, 18.31], [0.0, 2.7, 19.7], [-2.7, 5.4, 19.7], [0.0, 8.09, 19.7], [2.7, 5.4, 19.7], [1.27, 4.0, 21.1], [-1.27, 6.79, 21.1], [1.27, 9.4, 21.1], [-1.27, 1.39, 21.1], [0.0, 0.0, 22.4], [2.7, 2.7, 22.4], [0.0, 5.4, 22.4], [-2.7, 2.7, 22.4], [4.0, 4.13, 23.7], [-4.0, 6.67, 23.7], [-1.39, 4.13, 23.7], [1.39, 6.67, 23.7], [2.7, 5.4, 25.09], [0.0, 8.09, 25.09], [-2.7, 5.4, 25.09], [0.0, 2.7, 25.09], [3.97, 6.7, 26.48], [-3.97, 4.09, 26.48], [-1.43, 6.7, 26.48], [1.43, 4.09, 26.48], [2.7, 2.7, 27.77], [-5.4, 5.4, 27.79], [-2.7, 2.7, 27.77], [-0.0, 5.4, 27.79], [1.3, 1.45, 29.08], [-1.3, 9.34, 29.08], [1.32, 6.83, 29.08], [-1.32, 3.97, 29.08], [-0.06, 2.67, 30.47], [-2.7, 5.43, 30.47], [0.06, 8.13, 30.47], [2.7, 5.37, 30.47], [1.27, 3.95, 31.84], [-1.27, 6.84, 31.84], [1.21, 9.52, 31.88], [-1.21, 1.27, 31.88], [0.0, 5.4, 32.98], [-2.7, 2.7, 32.7], [2.67, 8.08, 54.66], [1.34, 9.43, 53.5], [4.02, 6.76, 53.5], [1.31, 4.07, 53.52], [-1.34, 6.72, 53.52], [-0.01, 8.02, 52.17], [-2.63, 5.4, 52.16], [2.68, 8.1, 52.12], [-0.02, 2.77, 52.17], [2.61, 5.4, 52.17], [2.68, 2.7, 52.32], [-1.38, 4.02, 50.79], [1.36, 6.77, 50.8], [3.99, 4.0, 50.91], [1.38, 1.39, 50.91], [2.68, 8.09, 49.43], [2.68, 2.69, 49.5], [-4.02, 4.03, 48.08], [4.0, 6.76, 48.08], [1.37, 4.03, 48.08], [-1.39, 6.76, 48.08], [-0.01, 8.09, 46.75], [-2.71, 5.4, 46.72], [-2.71, 2.7, 46.73], [-0.01, 2.7, 46.75], [2.69, 5.4, 46.72], [2.69, 2.7, 46.73], [-1.37, 4.01, 45.39], [1.36, 6.78, 45.39], [-1.37, 9.41, 45.39], [1.36, 1.39, 45.39], [2.69, 8.1, 43.99], [2.69, 2.7, 43.99], [-4.02, 4.03, 42.6], [4.0, 6.76, 42.6], [1.37, 4.03, 42.6], [-1.39, 6.76, 42.6], [-0.01, 8.09, 41.27], [-2.71, 5.4, 41.24], [-2.71, 2.7, 41.25], [-0.01, 2.7, 41.27], [2.69, 5.4, 41.24], [2.69, 2.7, 41.25], [-1.37, 4.01, 39.91], [1.36, 6.78, 39.91], [-1.37, 9.41, 39.91], [1.36, 1.39, 39.91], [-2.7, 2.7, 38.51], [2.69, 2.7, 38.53], [-4.02, 4.02, 37.12], [4.01, 6.77, 37.12], [1.36, 4.04, 37.14], [-1.37, 6.76, 37.14], [-0.0, 8.11, 35.81], [-2.71, 5.4, 35.8], [2.69, 8.1, 35.77], [-0.0, 2.69, 35.8], [2.7, 5.4, 35.8], [2.69, 2.7, 35.8], [-1.34, 4.05, 34.46], [1.33, 6.75, 34.46], [4.02, 4.03, 34.47], [1.37, 1.37, 34.47], [2.69, 2.7, 33.07]], "largest_force_eV_per_A": 0.019}, "notes_on_the_results": {"warnings": ["Cu₂ZnSnS₄'s bare levels, and so the dipole, are those of its partly filled plane, and may be far from a real surface's. So may the line-up, where the crystals hardly bond.", "Cu₃TaS₄'s bare levels, and so the dipole, are those of its partly filled plane, and may be far from a real surface's. So may the line-up, where the crystals hardly bond.", "Alone, the slab of Cu₂ZnSnS₄ has rearranged, moving an atom of Zn by 1.3 Å. Its bare levels are that slab's, and the work is measured against it.", "Alone, the slab of Cu₃TaS₄ has rearranged, moving an atom of Cu by 3.9 Å. Its bare levels are that slab's, and the work is measured against it.", "The joined cell is the search's own, and wasn't started again from the lower bare film, so it may not be the lowest. A lower one would have a higher work, and could have another line-up and dipole.", "The comparison with measurements had each search's own bare slabs and joined cell, so it doesn't test a work that is found this way."]}, "run_times": ["structure search with the learned potential PET-MAD and D3 (144 atoms): 329 s on 16 vCPUs (AMD EPYC).", "r²SCAN+rVV10 potentials and edges of a bulk crystal in our DFT code, 2 runs (8 atoms): 9 to 14 s each on 16 vCPUs (AMD EPYC).", "HSE06 band edges of a bulk crystal in our DFT code, 2 runs (8 atoms): 15 to 19 s each on 16 vCPUs (AMD EPYC).", "r²SCAN+rVV10 relaxation of a slab in our DFT code, 5 runs (64 to 144 atoms): 27 to 282 s each on 16 vCPUs (AMD EPYC).", "r²SCAN+rVV10 single point of a slab in our DFT code, 5 runs (64 to 144 atoms): 64 to 271 s each on 16 vCPUs (AMD EPYC).", "r²SCAN+rVV10 relaxation of the film that starts from the table's slab in our DFT code (64 atoms): 119 s on 16 vCPUs (Intel Xeon).", "r²SCAN+rVV10 single point of the film that starts from the table's slab in our DFT code (64 atoms): 57 s on 16 vCPUs (Intel Xeon).", "HSE06 band edges of Cu₂ZnSnS₄, at listed points and over the zone, in our DFT code (8 atoms): 18 s on 16 vCPUs (AMD EPYC).", "HSE06 band edges of Cu₃TaS₄, at listed points and over the zone, in our DFT code (8 atoms): 20 s on 16 vCPUs (AMD EPYC)."]}